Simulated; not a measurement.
{"property": "segregation of a dopant, solute or vacancy to a planar fault", "host": "InSb", "host_structure": "zinc-blende", "fault": "intrinsic stacking fault on (1 1 1)", "guest": "O on a site of Sb, at a charge of +1", "series": ["Guests on sites of Sb at the intrinsic stacking fault on (1 1 1) in zinc-blende InSb"], "definition": "A segregation energy is that of the cell with the guest at a site, less that with it at the reference, 8.1 Å from the fault's middle. A negative one means that the fault binds the guest. The cell has a uniform background of opposite charge, and no free carriers. The record is for this charge alone, which needn't be the stable one. The fault is polar: in r²SCAN an electron's potential energy steps by +0.004 eV across it, as the height rises towards the cation face. So a positive guest lies 0.004 eV higher anywhere below the fault, until free carriers screen the step. Its energies are shifted to count from the crystal on the other side, with the repeated cell's own field taken out. Every method takes r²SCAN's step, so they agree more than they otherwise would. ", "method": "r²SCAN in VASP 6.6.1, with plane waves and PAW, in a fixed periodic cell of 120 sites, in which the faults lie 19 Å apart and the guest 16.1 Å from its images. The learned potential PET-MAD, which knows no charge, relaxed 20 starts, with the guest or its neighbours pushed off each site. r²SCAN relaxed every atom, from each ideal site and from a form off it, and from six pushes of the guest or a neighbour, shaken and without symmetry. It took the PAW files Sb_GW, In and O, and our own optimiser moved the atoms. Any Bader charges are critic2's, on VASP's grid, and any moments are within the PAW spheres. The plane waves had a cutoff of 500 eV, with Gaussian smearing of 0.01 eV, and energies are taken to zero width. The k-mesh was 2×2×1, shifted off Γ. Each final structure was run with and without spin, unless it had closed shells and a gap of over 0.4 eV, and the lower state kept. HSE06 and PBEsol repeated the main sites as single points on r²SCAN's structures, at 500 and 500 eV. The structures were scaled by 0.996 for PBEsol, which brings the pure host to that functional's own volume. HSE06 began from r²SCAN's spin, at the one k-point (¼, ¼, ¼) and with a coarser grid for the orbitals, and its energies add r²SCAN's change from those to its own mesh and grid. There is no spin–orbit coupling, and no vibration or temperature. Neighbours are listed out to 3.47 Å, or to 1.22 times the nearest one's distance if that is more. The clean fault's and the perfect crystal's values are from smaller cells, with their own meshes and cutoffs. VASP's warning BRMIX is harmless where it comes from starting a charged cell with neutral atoms' densities.", "known_errors": "No segregation energy has been checked against a measurement. Wider or longer cells moved ten guests' energies by 0.003 eV (3%) on average, and at most by 0.019. A search with about three times the starts, and harder shakes, changed one of 32 cases drawn at random by over 0.01 eV: an interstitial H, by 0.08. None of those guests had a lone pair. Any checks and tests that are quoted were made in another program, our DFT code, on like cells. On 33 cases in semiconductors, the two programs' segregation energies differed on average by 0.005 eV (2%) in r²SCAN and 0.004 (2%) in HSE06, and at most by 0.04 of 1.5 eV.", "doubts": ["Some of these results are doubtful; see the notes after them."], "segregation_energy_on_the_site_nearest_the_fault's_middle_eV": {"r2SCAN": -0.052, "HSE06": -0.065, "PBEsol": -0.058}, "agreement": "The methods agree on the sign. They span 0.013, or 22% of their mean size.", "sites": [{"height_ang": -0.48, "segregation_energy_eV": {"r2SCAN": -0.052, "HSE06": -0.065, "PBEsol": -0.058}, "r2SCAN": {"without_the_guest": {"stacking": "hexagonal", "neighbours_ang": "3 In at 2.844, 1 In at 2.855"}, "neighbours_ang": "3 In at 2.218", "move_off_the_site_ang": 0.7, "bader_charge_e": -1.1, "gap_on_a_mesh_that_misses_the_band_edges_eV": 0.79}}, {"height_ang": 3.33, "segregation_energy_eV": {"r2SCAN": -0.036, "HSE06": -0.048, "PBEsol": -0.041}, "r2SCAN": {"without_the_guest": {"stacking": "hexagonal", "neighbours_ang": "3 In at 2.843, 1 In at 2.854"}, "neighbours_ang": "3 In at 2.219", "move_off_the_site_ang": 0.69, "bader_charge_e": -1.1, "gap_on_a_mesh_that_misses_the_band_edges_eV": 0.77}}, {"height_ang": -4.28, "segregation_energy_eV": {"r2SCAN": 0.014}, "r2SCAN": {"without_the_guest": {"stacking": "cubic", "neighbours_ang": "4 In at 2.843"}, "neighbours_ang": "3 In at 2.222", "move_off_the_site_ang": 0.65, "bader_charge_e": -1.1, "gap_on_a_mesh_that_misses_the_band_edges_eV": 0.73}}, {"height_ang": 7.12, "segregation_energy_eV": {"r2SCAN": 0.016}, "r2SCAN": {"without_the_guest": {"stacking": "cubic", "neighbours_ang": "4 In at 2.842"}, "neighbours_ang": "3 In at 2.223", "move_off_the_site_ang": 0.64, "bader_charge_e": -1.1, "gap_on_a_mesh_that_misses_the_band_edges_eV": 0.75}}, {"height_ang": -8.07, "role": "the reference", "stands_at_eV": 0.004, "r2SCAN": {"without_the_guest": {"stacking": "cubic", "neighbours_ang": "4 In at 2.842"}, "neighbours_ang": "3 In at 2.221", "move_off_the_site_ang": 0.63, "bader_charge_e": -1.1, "gap_on_a_mesh_that_misses_the_band_edges_eV": 0.73}}], "clean_fault_r2SCAN": {"energy_mJ_per_m2": 34.8, "expansion_along_the_normal_ang": 0.02, "volume_for_each_site_ang3": 35.42}, "perfect_crystal_r2SCAN": {"space_group": "F-43m (216)", "unstrained_cell_to_which_the_indices_refer": {"a_ang": 6.566, "b_ang": 6.566, "c_ang": 6.566, "alpha": 90.0, "beta": 90.0, "gamma": 90.0}, "bulk_modulus_at_fixed_shape_and_sites_GPa": 43, "unstrained_gap_on_its_own_denser_mesh_eV": 0.0}, "structures_r2SCAN": {"about": "The atoms are those nearest the guest, in Å from it, with z along the fault's normal.", "cell_ang": [[13.928, -8.041, 0.0], [0.0, 16.083, 0.0], [0.0, 0.0, 18.974]], "at_a_height_of_-0.48_ang": ["O 0.000 0.000 0.000", "In 0.352 0.204 -2.179", "In 0.392 -1.977 0.924", "In -1.517 1.330 0.924", "Sb -1.795 -3.656 0.183", "Sb -4.066 0.276 0.183", "In 3.383 1.955 1.370", "Sb 0.540 -2.353 -3.475", "Sb -1.769 1.647 -3.475", "Sb 0.576 -2.243 3.844", "Sb 2.789 -3.509 0.223", "Sb -1.656 1.623 3.844", "Sb -1.645 4.172 0.223", "Sb 2.710 1.566 -3.365", "In -4.130 -2.383 1.170", "In -1.803 -3.735 -2.664", "In -4.138 0.309 -2.664", "In 0.558 0.324 5.018"], "at_the_reference": ["O 0.000 0.000 0.000", "In -0.342 -0.197 -2.186", "In 1.541 -1.309 0.919", "In -0.363 1.990 0.919", "In -3.308 -1.909 1.333", "Sb 4.095 -0.261 0.175", "Sb 1.821 3.678 0.174", "Sb 1.844 1.065 -3.521", "Sb -0.486 -2.843 -3.415", "Sb -2.706 1.002 -3.415", "Sb 1.701 -1.575 3.826", "Sb -0.514 2.262 3.825", "Sb 1.722 -4.143 0.200", "Sb -2.727 3.563 0.200", "In 4.157 2.401 1.144", "In 1.851 3.764 -2.657", "In 4.185 -0.278 -2.657", "Sb -2.861 -1.651 4.075", "Sb -2.845 -4.410 0.178", "Sb -5.243 -0.258 0.178"]}, "notes_on_the_results": {"doubts": ["The two farthest sites differ by 0.016 eV, or 31% of the largest energy near the fault, so the reference is that uncertain."]}, "run_times": ["r²SCAN relaxation of the perfect crystal, in VASP (2 atoms): 174 s on 16 vCPUs (AMD EPYC).", "r²SCAN relaxation of a fault, with single points of it and of the perfect crystal, in VASP, 2 runs (10 to 28 atoms): 151 to 492 s each on 32 vCPUs (Intel Xeon).", "a search of a guest's sites and forms on the learned potential PET-MAD (120 atoms): 64 s on 16 vCPUs (AMD EPYC).", "r²SCAN runs of the wide cell without a guest, in VASP, 2 runs (120 atoms): 797 to 1,441 s each on 32 vCPUs (AMD EPYC).", "r²SCAN relaxation and single point of a guest at one site, in VASP, 40 runs (120 atoms): 3,357 to 20,968 s each on 32 vCPUs (AMD EPYC, Intel Xeon).", "HSE06 single points on r²SCAN's structures, in VASP, 3 runs (120 atoms): 2,022 to 2,451 s each on 32 vCPUs (AMD EPYC).", "PBEsol search for the perfect crystal's volume, in VASP (2 atoms): 21 s on 16 vCPUs (Intel Xeon).", "PBEsol single points on r²SCAN's structures, in VASP, 3 runs (120 atoms): 369 to 426 s each on 32 vCPUs (AMD EPYC, Intel Xeon)."]}